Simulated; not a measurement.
{"material": "Cmc2₁ Bi₂GeO₅(100) on I-42m Cu₂CdSnS₄(001)", "family": "junctions of semiconductors and insulators", "design": {"substrate": "Cu2CdSnS4", "film": "Bi2GeO5", "fit": 1}, "method": "One abrupt interface between two stoichiometric slabs in vacuum, at 0 K, with the film strained to the substrate. Indices are on the axes of each space group's standard setting. Each crystal was relaxed beforehand in r²SCAN+rVV10 in VASP. The learned potential PET-MAD ranked its faces and endings, and with D3 chose the arrangement, and but for magnetic metals and some other magnets set the film's thinning and inner displacements and each slab's far face, which DFT holds as they are. r²SCAN+rVV10 in our DFT code (PAW, 480 eV, dipole correction) relaxed up to 6 Å on each side of the interface, and the same atoms of each slab alone, for up to three pairs of endings. The values are those of the pair with the highest work of separation less the cost of its two cuts, which is the potential's. Band edges are those of the unstrained bulk crystals in HSE06, plus any spin–orbit shift, lined up by the atoms' potentials in each slab's middle, and followed to the interface along any field there. The spin–orbit shifts of Bi₂GeO₅ are HSE06's own, on that build. They're how far the whole zone's edges move, against the mean potential, when the coupling is turned on. The spin–orbit shifts of Cu₂CdSnS₄ are from r²SCAN in VASP.", "check_against_measurements": {"summary": "The valence offsets were compared with published measurements on 103 pairs, whatever face was measured, and the conduction offsets on 40, many of them derived from measured gaps. They were 0.91 and 0.93 eV off (root mean square). Half of the valence offsets were within 0.38 eV, but 19 missed by over 1 eV, and the worst by 3.9 eV. Sorted afterwards, those with a face that is said to be made neutral by a partly filled plane, or with a warning of a field, did no better than predicting no change, and those with a gap of over 6 eV were about 1.2 eV off. The work and the dipole are unchecked. About a fifth of the library was added after this comparison: most of its magnets, ordered alloys and semimetals, every crystal of over 24 atoms, and those with Pr, Nd or a noble gas.", "properties": {"valence offset": {"bar": "missed, with a mean error in a change of 0.92 eV, against a bar of 0.35 and 1.76 for predicting no change", "least_change_taken_as_resolved": "0.95 eV"}, "conduction offset": {"bar": "missed, with a mean error in a change of 0.70 eV, against a bar of 0.35 and 1.42 for predicting no change", "least_change_taken_as_resolved": "0.95 eV"}}}, "known_limit": "Our DFT code often warns that a k-mesh, which is shifted off Γ, lacks the crystal's symmetry. For 107 bulk crystals with that warning, the HSE06 gaps were within 0.1 eV of VASP's. Its effect on the slabs is untested.", "warnings": ["Nothing tests how far the two crystals would react in time, or whether this interface could be grown. Other faces, endings or oxygen contents can give very different values."], "caution": "Some of these results are doubtful; see the notes after them.", "substrate": {"formula": "Cu2CdSnS4", "space_group": "I-42m", "lattice_lengths_A": [5.559, 5.559, 10.857], "face": "(001)", "cells_in_the_ending": 1, "outer_planes_before_relaxing": "Cu, S₂ at 1.2 Å, CdSn at 2.7 Å (the cut goes through a plane of Cu₂, and leaves it partly filled, with Cu)", "on_the_relaxed_bare_face": "each element's outermost atom lies at a depth of 0.0 Å for Cu, 0.1 Å for S, 1.6 Å for Cd and 1.6 Å for Sn", "hse06_gap_eV": 1.07, "r2scan_rvv10_gap_without_spin_orbit_coupling_eV": 0.29, "spin_orbit_coupling_included": true, "bare_ionisation_energy_eV": 5.59, "bare_electron_affinity_eV": 4.52}, "film": {"formula": "Bi2GeO5", "space_group": "Cmc2_1", "lattice_lengths_A": [15.671, 5.484, 5.356], "face": "(100)", "cells_in_the_ending": 1, "outer_planes_before_relaxing": "O₂, Bi₂ at 1.3 Å, O₂ at 2.4 Å (the cut goes through a plane of O₄, and leaves it partly filled, with O₂)", "on_the_relaxed_bare_face": "each element's outermost atom lies at a depth of 0.0 Å for O, 0.9 Å for Bi and 3.6 Å for Ge", "note": "The lattice lengths are the unstrained crystal's, and the bare levels the strained film's.", "hse06_gap_eV": 3.43, "r2scan_rvv10_gap_without_spin_orbit_coupling_eV": 2.92, "spin_orbit_coupling_included": true, "bare_ionisation_energy_eV": 8.27, "bare_electron_affinity_eV": 4.84}, "fit": "1 cell of Bi₂GeO₅(100) on 1 of Cu₂CdSnS₄(001), with [010] along [100], in 30.9 Å² and 88 atoms; the film is strained by +3.8% and +1.4% in the plane and −1.7% along its normal", "values": {"valence_offset_eV": -2.85, "conduction_offset_eV": -0.49, "work_of_separation_J_per_m2": 0.55, "shortest_distance_across_A": 2.15, "interface_dipole_eV": -0.18, "alignment": "staggered (type II), with the lower conduction edge in Bi₂GeO₅ and the higher valence edge in Cu₂CdSnS₄"}, "standard_errors": {}, "definitions": {"valence_offset_eV": "The film's valence edge less the substrate's.", "conduction_offset_eV": "The film's conduction edge less the substrate's.", "work_of_separation_J_per_m2": "The energy to part the interface into two relaxed slabs, with the film still strained.", "shortest_distance_across_A": "The shortest distance between an atom of the substrate and one of the film.", "interface_dipole_eV": "How far joining raises the film's levels against the substrate's, from where a common vacuum level puts them."}, "search": ["the learned potential PET-MAD, with D3's dispersion, relaxed 32 placings, and has a work of separation of 0.60 J/m² for this one", "Cu₂CdSnS₄ ends, before relaxing and in one cell of its face, in Cu, S₂ at 1.2 Å, CdSn at 2.7 Å (the cut goes through a plane of Cu₂, and leaves it partly filled, with Cu)", "Bi₂GeO₅ ends, before relaxing and in one cell of its face, in O₂, Bi₂ at 1.3 Å, O₂ at 2.4 Å (the cut goes through a plane of O₄, and leaves it partly filled, with O₂)"], "other_endings": [], "bonding": "shortest distance across 2.15 Å (O–Cu, the film's atom first); contacts within 1.17 times their covalent radii and 0.7 Å of both atoms' shortest: O–Cu 3.2 per nm² at 2.15 Å", "structure": {"cell_A": [[5.559, 0.0, 0.0], [0.0, 5.559, 0.0], [0.0, 0.0, 64.0]], "symbols": "Cu S S Cd Sn S S Cu Cu S S Cd Sn S S Cu Cu S S Cd Sn S S Cu Cu S S Cd Sn S S Cu Cu S S Cd Sn S S Cu O O Bi Bi O O Ge Ge O O O O Bi Bi O O O O Bi Bi O O Ge Ge O O O O Bi Bi O O O O Bi Bi O O Ge Ge O O O O Bi Bi O O", "substrate_atoms": 40, "positions_from_the_learned_potential_A": [[0.0, 2.79, 7.12], [4.01, 1.35, 7.2], [1.57, 4.21, 7.2], [0.0, 5.56, 8.71], [2.78, 2.78, 8.74], [1.44, 1.43, 10.27], [4.13, 4.12, 10.26], [2.78, 5.55, 11.44], [0.0, 2.77, 11.44], [1.34, 4.22, 12.64], [4.22, 1.34, 12.64], [2.78, 2.78, 14.16], [5.56, 5.56, 14.16], [4.22, 4.22, 15.68], [1.34, 1.34, 15.68], [5.56, 2.78, 16.87], [2.78, 5.56, 16.87], [4.12, 1.44, 18.07], [1.44, 4.12, 18.07], [5.56, 5.56, 19.58], [2.78, 2.78, 19.58], [1.44, 1.44, 21.1], [4.12, 4.12, 21.1], [2.78, 5.56, 22.3], [5.56, 2.78, 22.3], [1.34, 4.22, 23.49], [4.22, 1.34, 23.49], [2.78, 2.78, 25.01], [5.56, 5.56, 25.01], [4.22, 4.22, 26.53], [1.34, 1.34, 26.53], [5.55, 2.77, 27.72], [2.78, 5.56, 27.75], [4.13, 1.43, 28.91], [1.41, 4.13, 28.9], [0.0, 5.56, 30.49], [2.77, 2.78, 30.41], [1.58, 1.35, 31.93], [3.99, 4.2, 31.92], [5.49, 2.69, 32.33], [5.0, 2.02, 56.87], [0.44, 4.8, 56.88], [4.52, 3.79, 55.9], [0.92, 1.01, 55.89], [4.91, 0.31, 54.5], [0.52, 3.09, 54.49], [1.69, 3.49, 53.27], [3.75, 0.71, 53.27], [2.36, 5.14, 53.49], [3.07, 2.36, 53.49], [1.03, 3.33, 51.67], [4.41, 0.55, 51.68], [1.14, 1.09, 50.65], [4.31, 3.86, 50.66], [0.02, 5.08, 49.41], [5.41, 2.3, 49.41], [2.63, 2.3, 49.39], [2.81, 5.08, 49.39], [1.53, 3.86, 48.14], [3.92, 1.09, 48.14], [1.77, 0.54, 47.05], [3.66, 3.3, 47.05], [4.48, 3.59, 45.55], [0.95, 0.81, 45.55], [5.06, 5.29, 45.55], [0.37, 2.51, 45.55], [3.66, 3.3, 44.05], [1.76, 0.54, 44.04], [3.92, 1.09, 42.95], [1.53, 3.86, 42.95], [2.8, 5.08, 41.71], [2.63, 2.3, 41.71], [5.41, 2.3, 41.69], [0.03, 5.08, 41.68], [4.31, 3.86, 40.44], [1.14, 1.09, 40.44], [4.36, 0.55, 39.39], [1.07, 3.35, 39.41], [1.68, 3.48, 37.8], [3.73, 0.7, 37.79], [2.38, 5.09, 37.49], [3.03, 2.32, 37.5], [0.46, 3.04, 36.63], [4.92, 0.29, 36.58], [0.96, 1.0, 35.19], [4.48, 3.82, 35.24], [0.49, 4.74, 34.28], [4.96, 1.99, 34.24]], "relaxed_positions_A": [[0.0, 2.79, 7.12], [4.01, 1.35, 7.2], [1.57, 4.21, 7.2], [0.0, 5.56, 8.71], [2.78, 2.78, 8.74], [1.44, 1.43, 10.27], [4.13, 4.12, 10.26], [2.78, 5.55, 11.44], [0.0, 2.77, 11.44], [1.34, 4.22, 12.64], [4.22, 1.34, 12.64], [2.78, 2.78, 14.16], [5.56, 5.56, 14.16], [4.22, 4.22, 15.68], [1.34, 1.34, 15.68], [5.56, 2.78, 16.87], [2.78, 5.56, 16.87], [4.12, 1.44, 18.07], [1.44, 4.12, 18.07], [5.56, 5.56, 19.58], [2.78, 2.78, 19.58], [1.44, 1.44, 21.1], [4.12, 4.12, 21.1], [2.78, 5.56, 22.3], [5.56, 2.78, 22.3], [1.34, 4.22, 23.49], [4.22, 1.34, 23.49], [2.78, 2.78, 25.01], [5.56, 5.56, 25.01], [4.22, 4.22, 26.53], [1.34, 1.34, 26.53], [5.56, 2.78, 27.72], [2.78, 5.56, 27.73], [4.13, 1.43, 28.92], [1.41, 4.13, 28.92], [0.0, 5.57, 30.5], [2.78, 2.79, 30.42], [1.61, 1.33, 31.97], [3.99, 4.21, 31.96], [5.51, 2.69, 32.31], [5.0, 1.99, 56.8], [0.44, 4.78, 56.8], [4.52, 3.76, 55.82], [0.92, 0.98, 55.82], [4.91, 0.29, 54.42], [0.52, 3.07, 54.41], [1.69, 3.47, 53.2], [3.74, 0.69, 53.2], [2.36, 5.11, 53.41], [3.07, 2.33, 53.41], [1.03, 3.3, 51.6], [4.41, 0.52, 51.6], [1.14, 1.06, 50.58], [4.31, 3.84, 50.58], [0.02, 5.05, 49.33], [5.41, 2.27, 49.33], [2.63, 2.27, 49.32], [2.81, 5.05, 49.31], [1.53, 3.84, 48.07], [3.92, 1.07, 48.07], [1.77, 0.51, 46.98], [3.66, 3.27, 46.97], [4.48, 3.56, 45.47], [0.95, 0.78, 45.47], [5.06, 5.26, 45.48], [0.37, 2.48, 45.47], [3.66, 3.27, 43.97], [1.76, 0.52, 43.96], [3.92, 1.06, 42.87], [1.53, 3.84, 42.88], [2.8, 5.05, 41.63], [2.63, 2.27, 41.63], [5.41, 2.27, 41.61], [0.03, 5.05, 41.61], [4.31, 3.84, 40.36], [1.14, 1.07, 40.36], [4.36, 0.56, 39.38], [1.07, 3.35, 39.39], [1.67, 3.48, 37.76], [3.75, 0.7, 37.76], [2.39, 5.1, 37.49], [3.03, 2.32, 37.5], [0.45, 3.04, 36.61], [4.95, 0.28, 36.58], [0.97, 1.0, 35.14], [4.47, 3.81, 35.19], [0.52, 4.72, 34.27], [4.93, 1.96, 34.25]], "largest_force_eV_per_A": 0.063}, "notes_on_the_results": {"warnings": ["Cu₂CdSnS₄'s bare levels, and so the dipole, are those of its partly filled plane, and may be far from a real surface's. So may the line-up, where the crystals hardly bond.", "Bi₂GeO₅'s bare levels, and so the dipole, are those of its partly filled plane, and may be far from a real surface's. So may the line-up, where the crystals hardly bond.", "The comparison with measurements had no search of the whole zone, and took every spin–orbit shift from r²SCAN, so it doesn't test how the edges of Bi₂GeO₅ are found here."]}, "run_times": ["structure search with the learned potential PET-MAD and D3 (88 atoms): 235 s on 16 vCPUs (AMD EPYC).", "r²SCAN+rVV10 potentials and edges of a bulk crystal in our DFT code, 2 runs (8 to 16 atoms): 5 to 19 s each on 16 vCPUs (AMD EPYC).", "HSE06 band edges of a bulk crystal in our DFT code, 2 runs (8 to 16 atoms): 10 to 34 s each on 16 vCPUs (AMD EPYC, Intel Xeon).", "r²SCAN+rVV10 relaxation of a slab in our DFT code, 3 runs (40 to 88 atoms): 39 to 265 s each on 16 vCPUs (AMD EPYC).", "r²SCAN+rVV10 single point of a slab in our DFT code, 3 runs (40 to 88 atoms): 22 to 92 s each on 16 vCPUs (AMD EPYC, Intel Xeon).", "HSE06 band edges of Cu₂CdSnS₄, at listed points and over the zone, in our DFT code (8 atoms): 20 s on 16 vCPUs (AMD EPYC).", "HSE06 band edges of Bi₂GeO₅, at listed points and over the zone, in our DFT code (16 atoms): 24 s on 16 vCPUs (Intel Xeon).", "HSE06 band edges of Bi₂GeO₅ over the zone, without and with spin–orbit coupling, each started from r²SCAN, in our DFT code (16 atoms): 368 s on 16 vCPUs (Intel Xeon)."]}